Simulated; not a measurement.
{"formula": "La6ReCl10", "space_group": "P1", "property": "a calculation that gave no result", "of": {"calculation": "a fit to the energies of spin orders", "settings": {"transition": "Curie"}}, "method": {"name": "a fit to the energies of spin orders, for the crystal as relaxed in r²SCAN+rVV10", "program": "The DFT code for the ground state"}, "notes": ["The remaining notes are on the crystal's structure and ground state.", "r²SCAN+rVV10 can choose the wrong magnetic order, or give one to a crystal that really has none."], "caution": "The crystal's structure or ground state is in some doubt; see the notes after the results.", "structure": {"cell": {"a": 7.57, "b": 8.962, "c": 8.952, "alpha": 110.25, "beta": 111.87, "gamma": 98.77}, "sites": [["La", "1a", 0, 0, 0], ["La", "1a", 0.1371, 0.366, 0.8778], ["La", "1a", 0.3058, 0.7957, 0.779], ["La", "1a", 0.4445, 0.1566, 0.6548], ["La", "1a", 0.5868, 0.2747, 0.1979], ["La", "1a", 0.8588, 0.8789, 0.4567], ["Re", "1a", 0.2255, 0.071, 0.8263], ["Cl", "1a", -0.0038, 0.6596, 0.862], ["Cl", "1a", 0.1399, 0.887, 0.3093], ["Cl", "1a", 0.3062, 0.2698, 0.3446], ["Cl", "1a", 0.4385, 0.4954, 0.7891], ["Cl", "1a", 0.4783, 0.5768, 0.2227], ["Cl", "1a", 0.6094, 0.8707, 0.6548], ["Cl", "1a", 0.6763, 0.9515, 0.1251], ["Cl", "1a", 0.7713, 0.2044, 0.5323], ["Cl", "1a", 0.8368, 0.287, 0.9998], ["Cl", "1a", 0.9649, 0.5775, 0.4303]], "relaxed_in": "r²SCAN+rVV10", "starting_structure": "a guess, made by putting other elements into another crystal's structure, and relaxing or resizing it with learned potentials"}, "ground_state": {"method": "r²SCAN+rVV10", "program": "dft", "energy_above_hull_meV_per_atom": 19, "magnetic_order": "ferromagnetic", "kind_of_order_is_decided_in_this_method": false}, "notes_on_the_results": {"notes": ["The calculation in r²SCAN+rVV10 gave no ordering temperature. The couplings were to be fitted to the energies of collinear orders. 14 runs were made, in cells of up to 17 atoms, of which 13 are left out, for moments that changed their sizes or directions. The k-meshes have 48 points. That leaves too few to fix the couplings, so there are no values. Spins that turn over or change size with their order don't follow a Heisenberg model.", "The remaining notes are on the crystal's structure and ground state.", "In r²SCAN+rVV10, a gap as narrow as this crystal's is often half the real one, or less."]}, "run_times": {"this_calculation": ["r²SCAN+rVV10 single point, 14 runs (17 atoms, 48 k-points, spin-polarised): 23 to 74 s each on 16 vCPUs, summing to 13 min."]}}